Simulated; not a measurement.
{"material": "P2₁/c Ba₂Bi₂O₅(100) on R-3m LaCuO₂(01-12)", "family": "junctions of semiconductors and insulators", "design": {"substrate": "LaCuO2", "film": "Ba2Bi2O5", "fit": 1}, "method": "One abrupt interface between two stoichiometric slabs in vacuum, at 0 K, with the film strained to the substrate. Indices are on the axes of each space group's standard setting. Each crystal was relaxed beforehand in r²SCAN+rVV10 in VASP. The learned potential PET-MAD ranked its faces and endings, and with D3 chose the arrangement, and but for magnetic metals and some other magnets set the film's thinning and inner displacements and each slab's far face, which DFT holds as they are. r²SCAN+rVV10 in our DFT code (PAW, 480 eV, dipole correction) relaxed up to 6 Å on each side of the interface, and the same atoms of each slab alone, for up to three pairs of endings. The values are those of the pair with the highest work of separation less the cost of its two cuts, which is the potential's less what the bare slabs gain in DFT. Band edges are those of the unstrained bulk crystals in HSE06, plus any spin–orbit shift from r²SCAN in VASP, lined up by the atoms' potentials in each slab's middle, and followed to the interface along any field there.", "check_against_measurements": {"summary": "The valence offsets were compared with published measurements on 103 pairs, whatever face was measured, and the conduction offsets on 40, many of them derived from measured gaps. They were 0.91 and 0.93 eV off (root mean square). Half of the valence offsets were within 0.38 eV, but 19 missed by over 1 eV, and the worst by 3.9 eV. Sorted afterwards, those with a face that is said to be made neutral by a partly filled plane, or with a warning of a field, did no better than predicting no change, and those with a gap of over 6 eV were about 1.2 eV off. The work and the dipole are unchecked. About a fifth of the library was added after this comparison: most of its magnets, ordered alloys and semimetals, every crystal of over 24 atoms, and those with Pr, Nd or a noble gas.", "properties": {"valence offset": {"bar": "missed, with a mean error in a change of 0.92 eV, against a bar of 0.35 and 1.76 for predicting no change", "least_change_taken_as_resolved": "0.95 eV"}, "conduction offset": {"bar": "missed, with a mean error in a change of 0.70 eV, against a bar of 0.35 and 1.42 for predicting no change", "least_change_taken_as_resolved": "0.95 eV"}}}, "known_limit": "Our DFT code often warns that a k-mesh, which is shifted off Γ, lacks the crystal's symmetry. For 107 bulk crystals with that warning, the HSE06 gaps were within 0.1 eV of VASP's. Its effect on the slabs is untested.", "warnings": ["Nothing tests how far the two crystals would react in time, or whether this interface could be grown. Other faces, endings or oxygen contents can give very different values."], "caution": "Some of these results are doubtful; see the notes after them.", "substrate": {"formula": "LaCuO2", "space_group": "R-3m", "lattice_lengths_A": [3.832, 3.832, 16.906], "face": "(01-12)", "cells_in_the_ending": 1, "outer_planes_before_relaxing": "O, LaCu at 0.7 Å, O at 1.3 Å", "on_the_relaxed_bare_face": "each element's outermost atom lies at a depth of 0.0 Å for O, 0.5 Å for La and 0.6 Å for Cu", "hse06_gap_eV": 3.82, "r2scan_rvv10_gap_without_spin_orbit_coupling_eV": 2.72, "spin_orbit_coupling_included": true, "bare_ionisation_energy_eV": 5.32, "bare_electron_affinity_eV": 1.51}, "film": {"formula": "Ba2Bi2O5", "space_group": "P2_1/c", "lattice_lengths_A": [7.339, 7.543, 6.07], "face": "(100)", "cells_in_the_ending": 1, "outer_planes_before_relaxing": "O, Bi₂ at 0.9 Å, O₄ at 2.2 Å, Ba₂ at 2.6 Å (the cut goes through a plane of O₂, and leaves it partly filled, with O)", "on_the_relaxed_bare_face": "each element's outermost atom lies at a depth of 0.0 Å for O, 0.4 Å for Bi and 2.2 Å for Ba", "note": "The lattice lengths are the unstrained crystal's, and the bare levels the strained film's.", "hse06_gap_eV": 2.73, "r2scan_rvv10_gap_without_spin_orbit_coupling_eV": 2.18, "spin_orbit_coupling_included": true, "bare_ionisation_energy_eV": 5.4, "bare_electron_affinity_eV": 2.67}, "fit": "1 cell of Ba₂Bi₂O₅(100) on 2 of LaCuO₂(01-12), with [001] along [01-1-1], in 46.4 Å² and 102 atoms; the film is strained by +1.6% and −0.3% in the plane and −0.3% along its normal", "values": {"valence_offset_eV": -0.1, "conduction_offset_eV": -1.19, "work_of_separation_J_per_m2": 0.77, "shortest_distance_across_A": 2.38, "interface_dipole_eV": -0.02, "alignment": "between types I and II, as the two valence edges are nearly level"}, "standard_errors": {}, "definitions": {"valence_offset_eV": "The film's valence edge less the substrate's.", "conduction_offset_eV": "The film's conduction edge less the substrate's.", "work_of_separation_J_per_m2": "The energy to part the interface into two relaxed slabs, with the film still strained.", "shortest_distance_across_A": "The shortest distance between an atom of the substrate and one of the film.", "interface_dipole_eV": "How far joining raises the film's levels against the substrate's, from where a common vacuum level puts them."}, "search": ["the learned potential PET-MAD, with D3's dispersion, relaxed 32 placings, and has a work of separation of 0.82 J/m² for this one", "LaCuO₂ ends, before relaxing and in one cell of its face, in O, LaCu at 0.7 Å, O at 1.3 Å", "Ba₂Bi₂O₅ ends, before relaxing and in one cell of its face, in O, Bi₂ at 0.9 Å, O₄ at 2.2 Å, Ba₂ at 2.6 Å (the cut goes through a plane of O₂, and leaves it partly filled, with O)"], "other_endings": [], "bonding": "shortest distance across 2.38 Å (O–La, the film's atom first); contacts within 1.17 times their covalent radii and 0.7 Å of both atoms' shortest: O–La 2.2 per nm² at 2.38 Å, Bi–Cu 2.2 per nm² at 3.26 Å, Bi–La 2.2 per nm² at 3.53 Å", "structure": {"cell_A": [[0.0, 6.054, 0.0], [-7.664, 0.0, 0.0], [0.0, 0.0, 53.76]], "symbols": "O La Cu O O La Cu O O La Cu O O La Cu O O La Cu O O La Cu O O La Cu O O La Cu O O La Cu O O La Cu O O La Cu O O La Cu O O Bi Bi O O O O Ba Ba Ba Ba O O O O Bi Bi O O Bi Bi O O O O Ba Ba Ba Ba O O O O Bi Bi O O Bi Bi O O O O Ba Ba Ba Ba O O O O Bi Bi O", "substrate_atoms": 48, "positions_from_the_learned_potential_A": [[-3.83, 4.65, 7.42], [-1.91, 5.85, 7.91], [-3.83, 2.96, 8.0], [-7.66, 1.24, 8.5], [-1.91, 5.86, 10.26], [-3.83, 1.18, 10.9], [-1.91, 4.19, 10.93], [-1.92, 2.51, 11.57], [-3.83, 1.06, 13.33], [-1.92, 2.42, 13.99], [-3.83, 5.44, 13.99], [-0.0, 3.77, 14.65], [-1.92, 2.28, 16.42], [-3.83, 3.63, 17.08], [-1.92, 0.6, 17.08], [-1.92, 4.98, 17.74], [-3.84, 3.49, 19.5], [-1.93, 4.83, 20.18], [-3.83, 1.81, 20.15], [-0.02, 0.19, 20.76], [-1.85, 4.77, 22.58], [-3.81, 0.07, 23.3], [-1.89, 3.07, 23.2], [-1.92, 1.42, 23.88], [-7.66, 4.65, 7.42], [-5.74, 5.85, 7.91], [-7.66, 2.96, 8.0], [-3.83, 1.24, 8.5], [-5.74, 5.86, 10.26], [-7.66, 1.18, 10.9], [-5.74, 4.19, 10.93], [-5.75, 2.51, 11.57], [-7.66, 1.06, 13.33], [-5.75, 2.42, 13.99], [0.0, 5.44, 13.99], [-3.83, 3.77, 14.65], [-5.75, 2.28, 16.42], [0.0, 3.63, 17.08], [-5.75, 0.6, 17.08], [-5.75, 4.98, 17.74], [-7.65, 3.53, 19.49], [-5.74, 4.87, 20.18], [-7.66, 1.86, 20.11], [-3.82, 0.14, 20.81], [-5.82, 4.8, 22.57], [-0.04, 0.26, 23.1], [-5.81, 3.09, 23.11], [-5.75, 1.42, 23.74], [-0.09, 3.63, 46.34], [-2.23, 2.81, 45.78], [-0.44, 5.65, 45.94], [-6.6, 5.72, 44.54], [-3.99, 2.68, 44.53], [-1.92, 4.67, 44.69], [-1.34, 1.53, 44.4], [-6.53, 2.92, 44.18], [-4.07, 0.0, 44.04], [-0.2, 0.03, 42.23], [-2.81, 3.03, 42.19], [-5.21, 4.53, 41.79], [-5.44, 1.48, 41.82], [-0.23, 3.23, 41.84], [-2.76, 0.14, 41.78], [-4.37, 0.3, 40.48], [-6.34, 3.34, 40.48], [-7.28, 5.19, 39.56], [-3.44, 2.16, 39.56], [-2.52, 4.01, 38.63], [-0.54, 0.97, 38.64], [-6.62, 1.12, 37.32], [-4.12, 4.14, 37.31], [-1.64, 5.84, 37.3], [-1.43, 2.82, 37.3], [-6.68, 4.32, 36.93], [-4.05, 1.29, 36.92], [-0.2, 1.35, 35.0], [-2.83, 4.37, 34.99], [-5.24, 5.88, 34.62], [-5.45, 2.84, 34.62], [-0.26, 4.53, 34.6], [-2.77, 1.52, 34.6], [-4.37, 1.65, 33.28], [-6.34, 4.69, 33.28], [-7.28, 0.48, 32.37], [-3.44, 3.51, 32.36], [-2.52, 5.36, 31.44], [-0.54, 2.32, 31.44], [-6.6, 2.48, 30.12], [-4.08, 5.46, 30.06], [-1.61, 1.14, 30.08], [-1.4, 4.16, 30.14], [-6.67, 5.62, 29.81], [-4.02, 2.63, 29.71], [-0.18, 2.58, 27.84], [-2.73, 5.73, 27.75], [-5.2, 1.09, 27.36], [-5.58, 3.99, 27.31], [-0.19, 5.9, 27.47], [-2.71, 2.96, 27.42], [-4.18, 2.94, 25.96], [-6.16, 5.73, 26.2], [-3.87, 5.05, 25.42]], "relaxed_positions_A": [[-3.83, 4.65, 7.42], [-1.91, 5.85, 7.91], [-3.83, 2.96, 8.0], [-7.66, 1.24, 8.5], [-1.91, 5.86, 10.26], [-3.83, 1.18, 10.9], [-1.91, 4.19, 10.93], [-1.92, 2.51, 11.57], [-3.83, 1.06, 13.33], [-1.92, 2.42, 13.99], [-3.83, 5.44, 13.99], [0.0, 3.77, 14.65], [-1.92, 2.28, 16.42], [-3.83, 3.63, 17.08], [-1.92, 0.6, 17.08], [-1.92, 4.98, 17.74], [-3.85, 3.47, 19.52], [-1.94, 4.81, 20.18], [-3.84, 1.8, 20.18], [-0.02, 0.18, 20.76], [-1.86, 4.76, 22.61], [-3.81, 0.07, 23.31], [-1.89, 3.08, 23.25], [-1.94, 1.42, 23.9], [-7.66, 4.65, 7.42], [-5.74, 5.85, 7.91], [-7.66, 2.96, 8.0], [-3.83, 1.24, 8.5], [-5.74, 5.86, 10.26], [-7.66, 1.18, 10.9], [-5.74, 4.19, 10.93], [-5.75, 2.51, 11.57], [-7.66, 1.06, 13.33], [-5.75, 2.42, 13.99], [0.0, 5.44, 13.99], [-3.83, 3.77, 14.65], [-5.75, 2.28, 16.42], [0.0, 3.63, 17.08], [-5.75, 0.6, 17.08], [-5.75, 4.98, 17.74], [-7.66, 3.52, 19.51], [-5.74, 4.85, 20.18], [-7.67, 1.85, 20.12], [-3.82, 0.13, 20.84], [-5.84, 4.78, 22.61], [-0.04, 0.25, 23.1], [-5.85, 3.09, 23.2], [-5.78, 1.41, 23.83], [-0.07, 3.62, 46.33], [-2.21, 2.79, 45.77], [-0.42, 5.64, 45.93], [-6.58, 5.7, 44.53], [-3.97, 2.67, 44.52], [-1.9, 4.66, 44.68], [-1.32, 1.51, 44.39], [-6.51, 2.9, 44.17], [-4.05, -0.01, 44.03], [-0.18, 0.01, 42.22], [-2.79, 3.01, 42.18], [-5.19, 4.51, 41.78], [-5.43, 1.47, 41.81], [-0.21, 3.22, 41.83], [-2.74, 0.13, 41.77], [-4.35, 0.28, 40.47], [-6.32, 3.32, 40.47], [-7.26, 5.17, 39.55], [-3.42, 2.15, 39.55], [-2.5, 4.0, 38.62], [-0.52, 0.96, 38.62], [-6.6, 1.1, 37.3], [-4.1, 4.12, 37.3], [-1.62, 5.82, 37.28], [-1.41, 2.8, 37.29], [-6.66, 4.3, 36.92], [-4.03, 1.27, 36.91], [-0.18, 1.33, 34.99], [-2.81, 4.36, 34.98], [-5.22, 5.86, 34.61], [-5.43, 2.82, 34.61], [-0.24, 4.52, 34.59], [-2.75, 1.5, 34.59], [-4.35, 1.63, 33.27], [-6.32, 4.67, 33.27], [-7.26, 0.47, 32.36], [-3.42, 3.49, 32.35], [-2.5, 5.35, 31.43], [-0.52, 2.31, 31.43], [-6.59, 2.45, 30.12], [-4.05, 5.44, 30.07], [-1.6, 1.12, 30.09], [-1.37, 4.15, 30.14], [-6.64, 5.61, 29.78], [-4.01, 2.61, 29.69], [-0.16, 2.59, 27.81], [-2.7, 5.72, 27.75], [-5.16, 1.07, 27.41], [-5.55, 3.98, 27.34], [-0.16, 5.92, 27.47], [-2.68, 2.98, 27.44], [-4.15, 2.94, 25.98], [-6.12, 5.73, 26.2], [-3.86, 5.04, 25.43]], "largest_force_eV_per_A": 0.014}, "notes_on_the_results": {"warnings": ["Ba₂Bi₂O₅'s bare levels, and so the dipole, are those of its partly filled plane, and may be far from a real surface's. So may the line-up, where the crystals hardly bond."]}, "run_times": ["structure search with the learned potential PET-MAD and D3 (102 atoms): 176 s on 16 vCPUs (AMD EPYC).", "r²SCAN+rVV10 potentials and edges of a bulk crystal in our DFT code, 2 runs (4 to 18 atoms): 9 to 12 s each on 16 vCPUs (Intel Xeon).", "HSE06 band edges of a bulk crystal in our DFT code (4 atoms): 7 s on 16 vCPUs (AMD EPYC).", "HSE06 band edges of a bulk crystal in our DFT code (18 atoms): 12 s on 60 vCPUs (AMD EPYC).", "r²SCAN+rVV10 relaxation of a slab in our DFT code, 3 runs (48 to 102 atoms): 43 to 333 s each on 16 vCPUs (AMD EPYC).", "r²SCAN+rVV10 single point of a slab in our DFT code, 3 runs (48 to 102 atoms): 27 to 194 s each on 16 vCPUs (AMD EPYC)."]}